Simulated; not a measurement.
{"formula": "SrCa6O(PO4)4", "space_group": "R-3m", "property": "elastic stiffness", "method": {"name": "r²SCAN, from the stresses under strains of about 1% with the atoms relaxed, at 0 K", "program": "dft", "known_error": "In our tests of r²SCAN on semiconductors and insulators without moments, the bulk modulus was typically 6% from the measured one (167 crystals), and the shear modulus 4%, mostly too high (57)."}, "notes": ["The constants are the independent ones, in Voigt's notation, with x along a and y in the plane of a and b.", "The first three moduli are a polycrystal's, as Hill's means of Reuss's and Voigt's bounds, and they give the sound speeds and the Debye temperature. The hydrostatic bulk modulus is a single crystal's, in the limit of zero pressure. The minimum conductivity is Cahill's estimate of what vibrations alone would carry in the same solid fully disordered, at high temperature, and isn't the crystal's.", "An elastically stable crystal can still have unstable vibrations.", "The remaining notes are on the crystal's structure and ground state.", "The gap in r²SCAN is typically 20 to 30% too narrow, by our tests."], "structure": {"cell": {"a": 7.046, "c": 25.005}, "sites": [["Sr", "3a", 0, 0, 0], ["Ca", "18h", 0.1556, 0.8444, 0.4358], ["P", "6c", 0, 0, 0.1323], ["P", "6c", 0, 0, 0.3177], ["O", "3b", 0, 0, 0.5], ["O", "6c", 0, 0, 0.1942], ["O", "6c", 0, 0, 0.3798], ["O", "18h", 0.1191, 0.8809, 0.1133], ["O", "18h", 0.1186, 0.8814, 0.7039]], "relaxed_in": "r²SCAN", "starting_structure": "a guess, made by putting other elements into another crystal's structure, and relaxing or resizing it with learned potentials"}, "values": {"bulk_modulus_GPa": 99.6, "shear_modulus_GPa": 47.5, "young_modulus_GPa": 123, "poisson_ratio": 0.29, "elastically_stable": true, "elastic_constants_GPa": {"C11": 171, "C12": 77.8, "C13": 60.7, "C33": 160, "C44": 53.6, "C14": -19.2}, "density_g_per_cm3": 3.36, "hydrostatic_bulk_modulus_GPa": 99.4, "bulk_modulus_bounds_GPa": [99.4, 99.9], "shear_modulus_bounds_GPa": [44.2, 50.8], "universal_anisotropy_index": 0.75, "bulk_over_shear_modulus": 2.1, "young_moduli_along_x_y_z_GPa": [114, 114, 130], "linear_compressibilities_along_x_y_z_per_TPa": [3.06, 3.06, 3.93], "longitudinal_sound_speed_km_per_s": 6.97, "transverse_sound_speed_km_per_s": 3.76, "mean_sound_speed_km_per_s": 4.2, "debye_temperature_K": 535, "minimum_lattice_thermal_conductivity_W_per_m_K": 1.5}, "ground_state": {"method": "r²SCAN", "program": "dft", "energy_above_hull_meV_per_atom": 0, "magnetic_order": "none"}, "run_times": {"this_property": ["r²SCAN relaxation in a fixed cell for the elastic constants, 5 runs (28 atoms, 4×4×4 k-mesh): from 11 s (2 steps) to 28 s (5 steps) on 16 vCPUs (AMD EPYC), summing to 2.0 min."]}}